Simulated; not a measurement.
{"material": "P4₁2₁2 TeO₂(101) on R-3m Ba₃V₂O₈(0001)", "family": "junctions of semiconductors and insulators", "design": {"substrate": "Ba3V2O8", "film": "TeO2", "fit": 1}, "method": "One abrupt interface between two stoichiometric slabs in vacuum, at 0 K, with the film strained to the substrate. Indices are on the axes of each space group's standard setting. Each crystal was relaxed beforehand in r²SCAN+rVV10 in VASP. The learned potential PET-MAD ranked its faces and endings, and with D3 chose the arrangement, and but for magnetic metals and some other magnets set the film's thinning and inner displacements and each slab's far face, which DFT holds as they are. r²SCAN+rVV10 in our DFT code (PAW, 480 eV, dipole correction) relaxed up to 6 Å on each side of the interface, and the same atoms of each slab alone, for up to three pairs of endings. The values are those of the pair with the highest work of separation less the cost of its two cuts, which is the potential's less what the bare slabs gain in DFT. Band edges are those of the unstrained bulk crystals in HSE06, plus any spin–orbit shift from r²SCAN in VASP, lined up by the atoms' potentials in each slab's middle, and followed to the interface along any field there.", "check_against_measurements": {"summary": "The valence offsets were compared with published measurements on 103 pairs, whatever face was measured, and the conduction offsets on 40, many of them derived from measured gaps. They were 0.91 and 0.93 eV off (root mean square). Half of the valence offsets were within 0.38 eV, but 19 missed by over 1 eV, and the worst by 3.9 eV. Sorted afterwards, those with a face that is said to be made neutral by a partly filled plane, or with a warning of a field, did no better than predicting no change, and those with a gap of over 6 eV were about 1.2 eV off. The work and the dipole are unchecked. About a fifth of the library was added after this comparison: most of its magnets, ordered alloys and semimetals, every crystal of over 24 atoms, and those with Pr, Nd or a noble gas.", "properties": {"valence offset": {"bar": "missed, with a mean error in a change of 0.92 eV, against a bar of 0.35 and 1.76 for predicting no change", "least_change_taken_as_resolved": "0.95 eV"}, "conduction offset": {"bar": "missed, with a mean error in a change of 0.70 eV, against a bar of 0.35 and 1.42 for predicting no change", "least_change_taken_as_resolved": "0.95 eV"}}}, "known_limit": "Our DFT code often warns that a k-mesh, which is shifted off Γ, lacks the crystal's symmetry. For 107 bulk crystals with that warning, the HSE06 gaps were within 0.1 eV of VASP's. Its effect on the slabs is untested.", "warnings": ["Nothing tests how far the two crystals would react in time, or whether this interface could be grown. Other faces, endings or oxygen contents can give very different values."], "caution": "Some of these results are doubtful; see the notes after them.", "substrate": {"formula": "Ba3V2O8", "space_group": "R-3m", "lattice_lengths_A": [5.751, 5.751, 21.286], "face": "(0001)", "cells_in_the_ending": 1, "outer_planes_before_relaxing": "Ba, O₃ at 0.6 Å, V at 1.2 Å, BaO₂ at 2.7 Å", "on_the_relaxed_bare_face": "each element's outermost atom lies at a depth of 0.0 Å for Ba, 0.4 Å for O and 1.0 Å for V", "hse06_gap_eV": 5.34, "r2scan_rvv10_gap_without_spin_orbit_coupling_eV": 4.16, "spin_orbit_coupling_included": true, "bare_ionisation_energy_eV": 5.45, "bare_electron_affinity_eV": 0.11}, "film": {"formula": "TeO2", "space_group": "P4_12_12", "lattice_lengths_A": [4.776, 4.776, 7.6], "face": "(101)", "cells_in_the_ending": 1, "outer_planes_before_relaxing": "TeO₂, TeO at 0.9 Å, O at 1.2 Å, TeO at 1.7 Å", "on_the_relaxed_bare_face": "each element's outermost atom lies at a depth of 0.0 Å for O and 0.0 Å for Te", "note": "The lattice lengths are the unstrained crystal's, and the bare levels the strained film's.", "hse06_gap_eV": 4.13, "r2scan_rvv10_gap_without_spin_orbit_coupling_eV": 3.46, "spin_orbit_coupling_included": true, "bare_ionisation_energy_eV": 6.92, "bare_electron_affinity_eV": 2.8}, "fit": "2 cells of TeO₂(101) on 3 of Ba₃V₂O₈(0001), with [11-1] along [10-10], in 85.9 Å² and 237 atoms; the film is strained by +4.3% and −3.9% in the plane and −0.9% along its normal", "values": {"valence_offset_eV": 0.29, "conduction_offset_eV": -0.93, "work_of_separation_J_per_m2": 0.56, "shortest_distance_across_A": 2.03, "interface_dipole_eV": 1.76, "alignment": "straddling (type I), with the lower conduction edge in TeO₂ and the higher valence edge in TeO₂"}, "standard_errors": {}, "definitions": {"valence_offset_eV": "The film's valence edge less the substrate's.", "conduction_offset_eV": "The film's conduction edge less the substrate's.", "work_of_separation_J_per_m2": "The energy to part the interface into two relaxed slabs, with the film still strained.", "shortest_distance_across_A": "The shortest distance between an atom of the substrate and one of the film.", "interface_dipole_eV": "How far joining raises the film's levels against the substrate's, from where a common vacuum level puts them."}, "search": ["the learned potential PET-MAD, with D3's dispersion, relaxed 32 placings, and has a work of separation of 0.57 J/m² for this one", "Ba₃V₂O₈ ends, before relaxing and in one cell of its face, in Ba, O₃ at 0.6 Å, V at 1.2 Å, BaO₂ at 2.7 Å", "TeO₂ ends, before relaxing and in one cell of its face, in TeO₂, TeO at 0.9 Å, O at 1.2 Å, TeO at 1.7 Å", "TeO₂ is chiral, and the search may have laid it in either hand"], "other_endings": [], "bonding": "shortest distance across 2.03 Å (Te–O, the film's atom first); contacts within 1.17 times their covalent radii and 0.7 Å of both atoms' shortest: Te–O 1.2 per nm² at 2.03 Å, O–Ba 4.7 per nm² at 2.53–3.02 Å, Te–Ba 1.2 per nm² at 3.43 Å", "structure": {"cell_A": [[0.0, 9.961, 0.0], [-8.626, -4.98, 0.0], [0.0, 0.0, 53.76]], "symbols": "Ba O O O V O Ba O V O O O Ba Ba O O O V O Ba O V O O O Ba Ba O O O V O Ba O V O O O Ba Ba O O O V O Ba O V O O O Ba Ba O O O V O Ba O V O O O Ba Ba O O O V O Ba O V O O O Ba Ba O O O V O Ba O V O O O Ba Ba O O O V O Ba O V O O O Ba Ba O O O V O Ba O V O O O Ba Te O O O Te O O Te O O O Te Te O O O Te O O Te O O O Te Te O O O Te O O Te O O O Te Te O O O Te O O Te O O O Te Te O O O Te O O Te O O O Te Te O O O Te O O Te O O O Te Te O O O Te O O Te O O O Te Te O O O Te O O Te O O O Te Te O O O Te O O Te O O O Te Te O O O Te O O Te O O O Te", "substrate_atoms": 117, "positions_from_the_learned_potential_A": [[-2.87, 4.98, 6.74], [-1.48, 2.44, 7.2], [-4.25, 2.48, 7.2], [-2.9, 0.06, 7.19], [-2.87, 1.66, 7.79], [-5.75, -0.01, 9.21], [-5.75, 3.33, 9.28], [-2.87, 1.64, 9.5], [-0.0, 0.0, 10.92], [-4.27, 4.17, 11.48], [-7.23, 4.17, 11.48], [-5.75, 1.62, 11.48], [-2.88, 1.66, 12.06], [-5.75, 3.32, 13.69], [-4.35, 0.81, 14.26], [-1.4, 0.81, 14.26], [-2.88, 3.36, 14.26], [-0.0, 0.0, 14.85], [-5.75, 3.32, 16.29], [-2.88, 1.66, 16.42], [-2.88, 4.98, 16.55], [-5.75, 3.32, 17.99], [-7.15, 2.51, 18.58], [-4.35, 2.51, 18.58], [-5.75, 4.94, 18.58], [-5.75, 0.0, 19.15], [-2.88, 1.66, 20.78], [-4.35, 4.13, 21.36], [-7.15, 4.13, 21.36], [-5.75, 1.7, 21.36], [-5.75, 3.32, 21.92], [-2.86, 2.04, 23.54], [-5.78, -0.01, 23.5], [-5.79, 3.28, 23.62], [-2.95, 1.73, 25.21], [-4.21, 0.69, 25.55], [-1.55, 0.96, 25.7], [-3.23, 3.2, 26.25], [-6.13, 3.57, 26.08], [-5.74, -0.0, 6.74], [-4.36, 7.42, 7.2], [-7.12, -2.5, 7.2], [-5.77, 5.04, 7.19], [-5.75, 6.64, 7.79], [-0.0, 9.95, 9.21], [-8.62, -1.65, 9.28], [-5.75, 6.62, 9.5], [-2.88, 4.98, 10.92], [-7.15, -0.81, 11.48], [-1.48, 4.17, 11.48], [-0.0, 1.62, 11.48], [-5.75, -3.32, 12.06], [-0.0, 3.32, 13.69], [-7.23, -4.17, 14.26], [-4.27, 5.79, 14.26], [-5.75, -1.62, 14.26], [-2.88, 4.98, 14.85], [-8.63, -1.66, 16.29], [-5.75, -3.32, 16.42], [-5.75, -0.0, 16.55], [-0.0, 3.32, 17.99], [-1.4, 2.51, 18.58], [-7.23, -2.47, 18.58], [0.0, 4.94, 18.58], [-8.63, -4.98, 19.15], [-5.75, -3.32, 20.78], [-7.23, -0.85, 21.36], [-1.4, 4.13, 21.36], [-0.0, 1.7, 21.36], [-8.62, -1.66, 21.94], [-5.43, -3.11, 23.21], [-0.19, 0.04, 23.53], [-8.58, -1.7, 23.64], [-5.58, 6.66, 24.88], [-7.05, 5.88, 25.33], [-4.32, 5.76, 25.51], [-5.59, -1.75, 25.61], [-8.1, -1.77, 26.29], [-8.62, 4.98, 6.74], [-7.23, 2.44, 7.2], [-1.37, 7.46, 7.2], [-0.02, 5.04, 7.19], [-8.63, 1.66, 7.79], [-2.88, 4.97, 9.21], [-2.87, -1.65, 9.28], [-8.62, 1.64, 9.5], [-5.75, 0.0, 10.92], [-1.4, -0.81, 11.48], [-4.35, -0.81, 11.48], [-2.88, 6.6, 11.48], [-8.63, 1.66, 12.06], [-2.88, -1.66, 13.69], [-1.48, 5.79, 14.26], [-7.15, 0.81, 14.26], [-0.0, 8.35, 14.26], [-5.75, 0.0, 14.85], [-2.88, -1.66, 16.29], [0.0, 6.64, 16.42], [-0.0, -0.0, 16.55], [-2.88, -1.66, 17.99], [-4.27, -2.47, 18.58], [-1.48, 7.49, 18.58], [-2.88, -0.04, 18.58], [-2.88, 4.98, 19.15], [-0.0, 6.64, 20.78], [-1.48, -0.85, 21.36], [-4.27, -0.85, 21.36], [-2.88, 6.68, 21.36], [-2.88, 8.3, 21.94], [-0.16, 6.34, 23.41], [-2.76, 4.94, 23.52], [-2.8, -1.57, 23.64], [-0.06, 6.49, 25.11], [-1.3, 5.59, 25.83], [-7.18, 0.89, 25.68], [-0.18, 8.14, 25.56], [-2.92, -1.58, 26.33], [-0.02, 5.56, 46.98], [-4.76, 5.15, 46.82], [-4.02, 1.11, 47.02], [-3.07, -1.48, 46.51], [-4.73, -0.62, 46.27], [-1.62, 5.38, 45.99], [-3.1, 3.11, 45.46], [-5.74, 5.71, 45.3], [-5.51, -2.39, 45.18], [-3.73, 5.77, 44.35], [-4.65, 0.07, 44.5], [-2.4, 4.48, 44.24], [-3.13, 0.76, 43.12], [-3.72, 3.41, 42.95], [-2.65, -1.04, 42.86], [-2.01, 6.37, 42.3], [-3.72, 7.22, 42.1], [-4.62, 0.93, 41.9], [-6.11, -1.44, 41.47], [-4.53, 3.66, 41.25], [-4.38, 5.55, 41.06], [-2.56, 3.69, 40.42], [-3.52, -1.92, 40.41], [-5.47, -0.08, 40.28], [-1.91, 8.67, 39.08], [-6.79, -1.18, 38.91], [-1.44, 6.84, 38.91], [-0.76, 4.33, 38.31], [-2.5, 5.1, 38.09], [-3.4, -1.18, 37.89], [-4.89, 6.4, 37.46], [-7.63, -0.95, 37.24], [-3.16, 3.44, 37.05], [-5.65, -0.92, 36.41], [-2.3, 5.92, 36.41], [-4.25, -2.19, 36.28], [-0.69, 6.55, 35.07], [-5.56, 6.66, 34.9], [-0.22, 4.72, 34.9], [-3.86, -0.28, 34.3], [-5.59, 0.5, 34.09], [-2.18, 6.66, 33.88], [-3.67, 4.29, 33.45], [-6.39, -3.03, 33.22], [-6.28, -1.14, 33.01], [-4.4, 7.0, 32.46], [-1.06, 3.87, 32.41], [-3.08, 5.67, 32.24], [-3.91, 1.91, 30.96], [-4.59, 4.69, 30.9], [-3.22, 0.17, 30.81], [-2.83, 7.53, 30.06], [-4.44, -1.52, 30.14], [-1.27, 4.37, 29.89], [-7.28, -0.33, 28.81], [-5.36, 5.07, 29.22], [-5.4, -3.03, 29.07], [-3.44, 5.2, 28.31], [-4.47, -0.59, 28.46], [-2.33, 3.74, 27.99], [-4.34, 3.07, 46.98], [-0.45, 7.64, 46.82], [-8.34, -1.38, 47.02], [-7.38, -3.97, 46.51], [-0.42, 1.87, 46.27], [-5.93, 2.89, 45.99], [-7.41, 0.62, 45.46], [-1.43, 8.2, 45.3], [-1.2, 0.1, 45.18], [-8.04, 3.28, 44.35], [-0.34, 2.56, 44.5], [-6.71, 1.99, 44.24], [-7.44, -1.73, 43.12], [-8.04, 0.92, 42.95], [-6.97, -3.53, 42.86], [-6.32, 3.88, 42.3], [-8.03, 4.73, 42.1], [-0.31, 3.42, 41.9], [-1.8, 1.05, 41.47], [-0.22, 6.15, 41.25], [-0.07, 8.04, 41.06], [-6.87, 1.2, 40.42], [-7.83, -4.41, 40.41], [-1.16, 2.41, 40.28], [-6.22, 6.18, 39.08], [-2.47, 1.31, 38.91], [-5.76, 4.35, 38.91], [-5.08, 1.84, 38.31], [-6.81, 2.61, 38.09], [-7.71, -3.67, 37.89], [-0.58, 8.89, 37.46], [-3.31, 1.54, 37.24], [-7.48, 0.95, 37.05], [-1.34, 1.57, 36.41], [-6.61, 3.43, 36.41], [-8.56, -4.68, 36.28], [-5.0, 4.06, 35.07], [-1.25, 9.15, 34.9], [-4.54, 2.23, 34.9], [-8.17, -2.77, 34.3], [-1.27, 2.99, 34.09], [-6.49, 4.17, 33.88], [-7.98, 1.8, 33.45], [-2.06, -0.54, 33.21], [-1.95, 1.36, 33.0], [-0.1, 9.46, 32.45], [-5.29, 1.35, 32.42], [-7.39, 3.17, 32.24], [-8.33, -0.66, 30.9], [-0.11, 7.16, 30.85], [-7.82, -2.47, 30.87], [-7.18, 5.01, 30.21], [-0.23, 0.91, 29.87], [-5.56, 1.55, 30.02], [-3.32, 2.43, 28.95], [-0.56, 7.34, 29.02], [-0.84, 9.17, 28.75], [-7.36, 2.44, 28.35], [-8.61, -3.22, 28.29], [-5.97, 0.86, 28.21]], "relaxed_positions_A": [[-2.87, 4.98, 6.74], [-1.48, 2.44, 7.2], [-4.25, 2.48, 7.2], [-2.9, 0.06, 7.19], [-2.87, 1.66, 7.79], [-5.75, -0.01, 9.21], [-5.75, 3.33, 9.28], [-2.87, 1.64, 9.5], [-0.0, 0.0, 10.92], [-4.27, 4.17, 11.48], [-7.23, 4.17, 11.48], [-5.75, 1.62, 11.48], [-2.88, 1.66, 12.06], [-5.75, 3.32, 13.69], [-4.35, 0.81, 14.26], [-1.4, 0.81, 14.26], [-2.88, 3.36, 14.26], [0.0, 0.0, 14.85], [-5.75, 3.32, 16.29], [-2.88, 1.66, 16.42], [-2.88, 4.98, 16.55], [-5.75, 3.32, 17.99], [-7.15, 2.51, 18.58], [-4.35, 2.51, 18.58], [-5.75, 4.94, 18.58], [-5.75, 0.0, 19.15], [-2.88, 1.66, 20.78], [-4.35, 4.13, 21.36], [-7.15, 4.13, 21.36], [-5.75, 1.7, 21.36], [-5.75, 3.32, 21.93], [-2.89, 2.05, 23.56], [-5.77, 0.01, 23.5], [-5.79, 3.28, 23.63], [-2.96, 1.72, 25.23], [-4.2, 0.66, 25.56], [-1.54, 0.97, 25.7], [-3.28, 3.17, 26.3], [-6.15, 3.56, 26.08], [-5.74, -0.0, 6.74], [-4.36, 7.42, 7.2], [-7.12, -2.5, 7.2], [-5.77, 5.04, 7.19], [-5.75, 6.64, 7.79], [-0.0, 9.95, 9.21], [-8.62, -1.65, 9.28], [-5.75, 6.62, 9.5], [-2.88, 4.98, 10.92], [-7.15, -0.81, 11.48], [-1.48, 4.17, 11.48], [0.0, 1.62, 11.48], [-5.75, -3.32, 12.06], [0.0, 3.32, 13.69], [-7.23, -4.17, 14.26], [-4.27, 5.79, 14.26], [-5.75, -1.62, 14.26], [-2.88, 4.98, 14.85], [-8.63, -1.66, 16.29], [-5.75, -3.32, 16.42], [-5.75, 0.0, 16.55], [0.0, 3.32, 17.99], [-1.4, 2.51, 18.58], [-7.23, -2.47, 18.58], [0.0, 4.94, 18.58], [-8.63, -4.98, 19.15], [-5.75, -3.32, 20.78], [-7.23, -0.85, 21.36], [-1.4, 4.13, 21.36], [0.0, 1.7, 21.36], [-8.62, -1.66, 21.94], [-5.37, -3.2, 23.23], [-0.19, 0.03, 23.54], [-8.57, -1.7, 23.64], [-5.57, 6.65, 24.9], [-7.05, 5.88, 25.34], [-4.31, 5.77, 25.57], [-5.59, -1.74, 25.59], [-8.09, -1.75, 26.29], [-8.62, 4.98, 6.74], [-7.23, 2.44, 7.2], [-1.37, 7.46, 7.2], [-0.02, 5.04, 7.19], [-8.63, 1.66, 7.79], [-2.88, 4.97, 9.21], [-2.87, -1.65, 9.28], [-8.62, 1.64, 9.5], [-5.75, 0.0, 10.92], [-1.4, -0.81, 11.48], [-4.35, -0.81, 11.48], [-2.88, 6.6, 11.48], [-8.63, 1.66, 12.06], [-2.88, -1.66, 13.69], [-1.48, 5.79, 14.26], [-7.15, 0.81, 14.26], [0.0, 8.35, 14.26], [-5.75, 0.0, 14.85], [-2.88, -1.66, 16.29], [0.0, 6.64, 16.42], [0.0, 0.0, 16.55], [-2.88, -1.66, 17.99], [-4.27, -2.47, 18.58], [-1.48, 7.49, 18.58], [-2.88, -0.04, 18.58], [-2.88, 4.98, 19.15], [0.0, 6.64, 20.78], [-1.48, -0.85, 21.36], [-4.27, -0.85, 21.36], [-2.88, 6.68, 21.36], [-2.88, 8.3, 21.95], [-0.15, 6.38, 23.4], [-2.8, 4.97, 23.51], [-2.79, -1.57, 23.64], [-0.07, 6.49, 25.1], [-1.31, 5.57, 25.81], [-7.18, 0.91, 25.67], [-0.2, 8.13, 25.58], [-2.92, -1.58, 26.34], [-0.03, 5.55, 46.97], [-4.77, 5.14, 46.81], [-4.03, 1.11, 47.01], [-3.08, -1.48, 46.49], [-4.74, -0.63, 46.26], [-1.63, 5.37, 45.98], [-3.11, 3.1, 45.45], [-5.75, 5.7, 45.29], [-5.52, -2.39, 45.17], [-3.74, 5.77, 44.34], [-4.66, 0.07, 44.49], [-2.41, 4.47, 44.23], [-3.14, 0.75, 43.1], [-3.73, 3.4, 42.94], [-2.66, -1.05, 42.84], [-2.02, 6.36, 42.29], [-3.72, 7.21, 42.09], [-4.63, 0.92, 41.89], [-6.12, -1.45, 41.45], [-4.54, 3.65, 41.24], [-4.39, 5.55, 41.04], [-2.57, 3.68, 40.41], [-3.52, -1.93, 40.4], [-5.48, -0.08, 40.27], [-1.91, 8.66, 39.07], [-6.79, -1.19, 38.9], [-1.45, 6.83, 38.89], [-0.77, 4.32, 38.3], [-2.5, 5.1, 38.08], [-3.41, -1.19, 37.88], [-4.9, 6.4, 37.44], [-7.63, -0.95, 37.23], [-3.17, 3.43, 37.03], [-5.66, -0.92, 36.4], [-2.3, 5.92, 36.39], [-4.26, -2.2, 36.26], [-0.69, 6.55, 35.06], [-5.57, 6.66, 34.89], [-0.23, 4.72, 34.89], [-3.86, -0.28, 34.29], [-5.6, 0.49, 34.07], [-2.19, 6.66, 33.87], [-3.68, 4.28, 33.44], [-6.4, -3.04, 33.22], [-6.28, -1.15, 33.01], [-4.42, 6.98, 32.45], [-1.07, 3.86, 32.4], [-3.1, 5.66, 32.24], [-3.91, 1.9, 30.97], [-4.6, 4.68, 30.9], [-3.26, 0.16, 30.83], [-2.85, 7.54, 30.05], [-4.46, -1.53, 30.13], [-1.23, 4.41, 29.87], [-7.23, -0.32, 28.81], [-5.35, 5.06, 29.22], [-5.37, -3.05, 29.04], [-3.43, 5.14, 28.36], [-4.47, -0.57, 28.46], [-2.31, 3.71, 28.0], [-4.34, 3.06, 46.97], [-0.45, 7.63, 46.81], [-8.34, -1.38, 47.01], [-7.39, -3.97, 46.49], [-0.42, 1.86, 46.26], [-5.94, 2.88, 45.98], [-7.42, 0.61, 45.45], [-1.43, 8.19, 45.29], [-1.2, 0.1, 45.17], [-8.05, 3.28, 44.34], [-0.35, 2.56, 44.49], [-6.72, 1.98, 44.23], [-7.45, -1.74, 43.1], [-8.04, 0.91, 42.94], [-6.98, -3.54, 42.84], [-6.33, 3.87, 42.29], [-8.04, 4.72, 42.09], [-0.32, 3.41, 41.89], [-1.81, 1.04, 41.45], [-0.23, 6.14, 41.24], [-0.08, 8.04, 41.04], [-6.88, 1.19, 40.41], [-7.84, -4.42, 40.4], [-1.17, 2.41, 40.27], [-6.23, 6.17, 39.07], [-2.48, 1.3, 38.9], [-5.76, 4.34, 38.89], [-5.09, 1.83, 38.3], [-6.82, 2.61, 38.08], [-7.72, -3.68, 37.88], [-0.58, 8.89, 37.44], [-3.32, 1.54, 37.23], [-7.48, 0.94, 37.03], [-1.34, 1.57, 36.4], [-6.62, 3.43, 36.39], [-8.57, -4.69, 36.26], [-5.01, 4.06, 35.06], [-1.26, 9.15, 34.89], [-4.54, 2.23, 34.89], [-8.18, -2.77, 34.29], [-1.28, 2.98, 34.07], [-6.5, 4.17, 33.87], [-7.99, 1.79, 33.44], [-2.06, -0.54, 33.2], [-1.94, 1.35, 33.01], [-0.12, 9.44, 32.44], [-5.31, 1.33, 32.41], [-7.41, 3.16, 32.23], [-8.33, -0.66, 30.92], [-0.11, 7.16, 30.84], [-7.82, -2.46, 30.86], [-7.18, 5.03, 30.19], [-0.24, 0.91, 29.86], [-5.54, 1.62, 29.99], [-3.19, 2.37, 29.0], [-0.56, 7.34, 29.01], [-0.81, 9.17, 28.74], [-7.37, 2.43, 28.34], [-8.65, -3.19, 28.29], [-5.95, 0.88, 28.22]], "largest_force_eV_per_A": 0.016}, "notes_on_the_results": {"warnings": ["The slab of TeO₂ carries a field, by which its levels are put 0.12 eV higher at the interface than in its middle. The values are less sure for that."]}, "run_times": ["structure search with the learned potential PET-MAD and D3 (237 atoms): 750 s on 16 vCPUs (AMD EPYC).", "r²SCAN+rVV10 potentials and edges of a bulk crystal in our DFT code, 2 runs (12 to 13 atoms): 5 to 6 s each on 16 vCPUs (AMD EPYC).", "HSE06 band edges of a bulk crystal in our DFT code, 2 runs (12 to 13 atoms): 10 to 21 s each on 16 vCPUs (AMD EPYC).", "r²SCAN+rVV10 relaxation of a slab in our DFT code, 3 runs (117 to 237 atoms): 88 to 1,095 s each on 16 vCPUs (AMD EPYC, Intel Xeon).", "r²SCAN+rVV10 single point of a slab in our DFT code (237 atoms): 509 s on 60 vCPUs (Intel Xeon).", "r²SCAN+rVV10 single point of a slab in our DFT code, 2 runs (117 to 120 atoms): 195 to 239 s each on 16 vCPUs (AMD EPYC, Intel Xeon)."]}